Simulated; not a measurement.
{"material": "P2₁/m MoTe₂(001) on Pnma MoO₃(100)", "family": "metals on semiconductors and insulators", "design": {"substrate": "MoO3", "film": "MoTe2 P2_1/m", "fit": 1}, "method": "One abrupt interface between two stoichiometric slabs in vacuum, at 0 K, with the film strained to the substrate. Indices are on the axes of each space group's standard setting. Each crystal was relaxed beforehand in r²SCAN+rVV10 in VASP. The learned potential PET-MAD ranked its faces and endings, and with D3 chose the arrangement, and but for magnetic metals and some other magnets set the film's thinning and inner displacements and each slab's far face, which DFT holds as they are. r²SCAN+rVV10 in our DFT code (PAW, 480 eV, dipole correction) relaxed up to 6 Å on each side of the interface, and the same atoms of each slab alone, for up to three pairs of endings. The values are those of the pair with the highest work of separation less the cost of its two cuts, which is the potential's less what the bare slabs gain in DFT. Band edges are those of the unstrained bulk crystals in HSE06, plus any spin–orbit shift from r²SCAN in VASP, lined up by the atoms' potentials in each slab's middle, and followed to the interface along any field there.", "check_against_measurements": {"summary": "The barriers were compared with published measurements on 249 pairs, whatever face was measured and with a pair's two barriers related by its measured gap, and were 0.45 eV off for electrons and 0.53 for holes (root mean square), with the largest misses on wide gaps. Their differences between two substrates under one metal beat predicting none, though for electrons only narrowly without the gaps of over 5 eV, but those between two metals on one substrate didn't: they were 0.44 eV off against 0.38, though 70% of those measured at 0.2 eV or more had the right sign. The works were compared with those of 62 pairs, mostly from liquid drops on ceramics or glass and then raised by 28% (the median by which the solid metals' calculated surface energies exceed their liquids' measured surface tensions), and were 0.76 J/m² too high on average, most of all on nitrides, SiC and diamond, and their differences were worse than predicting none (1.04 against 0.54 J/m²). The dipole is unchecked. Where two metals' barriers were calculated to differ by 0.65 eV or more, the measured difference was typically a third of that, so a ranking of metals is the calculation's, and may not hold in real contacts. The 25 electron barriers that were calculated at 0.6 eV or less, with 1.5 eV or more for holes, were 0.5 eV too low on average. About a fifth of the library was added after this comparison: most of its magnets, ordered alloys and semimetals, every crystal of over 24 atoms, and those with Pr, Nd or a noble gas. Eleven electron barriers with those metals, seven of them Cr's, were then 0.77 eV off, or 0.43 without Cr on BN, which was 2.2 eV too low. Three more were stopped unfinished.", "properties": {"electron barrier": {"bar": "missed, with an error in a change of substrate of 0.63 eV, against a bar of 0.40 and 1.31 for predicting no change", "least_change_taken_as_resolved": "0.65 eV"}, "hole barrier": {"bar": "missed, with an error in a change of substrate of 0.80 eV, against a bar of 0.40 and 1.71 for predicting no change", "least_change_taken_as_resolved": "0.8 eV"}}, "failed": {"a barrier's change between two metals on one substrate": "an error of 0.44 eV, against a bar of 0.40 and 0.38 for predicting no change", "work of separation": "an error in a change of 1.04 J/m², against a bar of 0.45 and 0.54 for predicting no change"}}, "known_limit": "Against measurements of liquid metals on crystals with a gap, this method's works of separation did worse than predicting no change. They are those of ideal, clean faces, and can be many times the measured ones, above all on diamond, SiC and nitrides.", "warnings": ["Nothing tests how far the two crystals would react in time, or whether this interface could be grown. Other faces, endings or oxygen contents can give very different values."], "caution": "Some of these results are doubtful; see the notes after them.", "substrate": {"formula": "MoO3", "space_group": "Pnma", "lattice_lengths_A": [13.616, 3.687, 3.901], "face": "(100)", "cells_in_the_ending": 1, "outer_planes_before_relaxing": "O, MoO at 1.8 Å, O at 2.2 Å", "on_the_relaxed_bare_face": "each element's outermost atom lies at a depth of 0.0 Å for O and 1.7 Å for Mo", "hse06_gap_eV": 3.2, "r2scan_rvv10_gap_without_spin_orbit_coupling_eV": 2.25, "spin_orbit_coupling_included": true, "bare_ionisation_energy_eV": 9.53, "bare_electron_affinity_eV": 6.33}, "film": {"formula": "MoTe2", "space_group": "P2_1/m", "lattice_lengths_A": [6.331, 3.497, 14.167], "face": "(001)", "cells_in_the_ending": 1, "outer_planes_before_relaxing": "Te, Te at 0.6 Å, Mo₂ at 2.1 Å", "on_the_relaxed_bare_face": "each element's outermost atom lies at a depth of 0.0 Å for Te and 2.0 Å for Mo", "note": "The lattice lengths are the unstrained crystal's, and the bare levels the strained film's.", "bare_work_function_eV": 4.63}, "fit": "4 cells of MoTe₂(001) on 6 of MoO₃(100), with [1-10] along [010], in 86.3 Å² and 192 atoms; the film is strained by +2.5% and −4.9% in the plane and +2.1% along its normal", "values": {"electron_barrier_eV": 0.3, "hole_barrier_eV": 2.91, "work_of_separation_J_per_m2": 0.28, "shortest_distance_across_A": 3.04, "interface_dipole_eV": -1.99}, "standard_errors": {"electron_barrier_eV": 0.2, "hole_barrier_eV": 0.2, "interface_dipole_eV": 0.2, "shortest_distance_across_A": 0.01}, "definitions": {"electron_barrier_eV": "The substrate's conduction edge less the Fermi level.", "hole_barrier_eV": "The Fermi level less the substrate's valence edge.", "work_of_separation_J_per_m2": "The energy to part the interface into two relaxed slabs, with the film still strained.", "shortest_distance_across_A": "The shortest distance between an atom of the substrate and one of the film.", "interface_dipole_eV": "How far joining raises the film's levels against the substrate's, from where a common vacuum level puts them.", "standard_errors": "Rough allowances for tied endings, a field in a slab, charge in r²SCAN's bands or a semimetal's gap on the k-mesh. They aren't statistical, and leave out the method's own error."}, "search": ["the learned potential PET-MAD, with D3's dispersion, relaxed 32 placings of 2 pairs of endings, and has a work of separation of 0.33 J/m² for this one", "MoO₃ ends, before relaxing and in one cell of its face, in O, MoO at 1.8 Å, O at 2.2 Å", "MoTe₂ ends, before relaxing and in one cell of its face, in Te, Te at 0.6 Å, Mo₂ at 2.1 Å"], "other_endings": ["in the same DFT with MoTe₂ ending in another arrangement of the same planes, which ranks 0.00 J/m² behind: electron barrier 0.30 eV, hole barrier 2.90 eV, dipole −1.97 eV and work of separation 0.28 J/m², with a bare work function of 4.65 eV for MoTe₂ and Te–O nearest across (its joined cell's furthest atom, of O, moved 0.15 Å; less sure, for charge in r²SCAN's own bands)", "another pair of endings ties with the first, in this ranking or in the potential's alone, so its values could have come first"], "bonding": "shortest distance across 3.04 Å (Te–O, the film's atom first); contacts within 1.17 times their covalent radii and 0.7 Å of both atoms' shortest: none", "structure": {"cell_A": [[7.374, 0.0, 0.0], [0.0, 11.704, 0.0], [0.0, 0.0, 48.0]], "symbols": "O Mo O O O O Mo O O Mo O O O O Mo O O Mo O O O O Mo O O Mo O O O O Mo O O Mo O O O O Mo O O Mo O O O O Mo O O Mo O O O O Mo O O Mo O O O O Mo O O Mo O O O O Mo O O Mo O O O O Mo O O Mo O O O O Mo O O Mo O O O O Mo O O Mo O O O O Mo O O Mo O O O O Mo O O Mo O O O O Mo O O Mo O O O O Mo O O Mo O O O O Mo O O Mo O O O O Mo O Te Te Mo Mo Te Te Te Te Mo Mo Te Te Te Te Mo Mo Te Te Te Te Mo Mo Te Te Te Te Mo Mo Te Te Te Te Mo Mo Te Te Te Te Mo Mo Te Te Te Te Mo Mo Te Te", "substrate_atoms": 144, "positions_from_the_learned_potential_A": [[0.92, 0.11, 7.17], [0.92, 0.28, 8.83], [0.92, 2.02, 9.04], [2.76, 11.69, 9.37], [0.92, 3.9, 11.2], [2.76, 1.88, 11.5], [2.76, 3.61, 11.73], [2.77, 3.77, 13.4], [0.92, 1.82, 13.99], [0.92, 1.65, 15.66], [0.92, 3.82, 15.88], [2.77, 1.95, 16.19], [0.92, 1.95, 18.01], [2.77, 0.08, 18.32], [2.77, 2.25, 18.54], [2.77, 2.08, 20.2], [0.92, 0.13, 20.8], [0.92, 0.29, 22.46], [0.92, 2.02, 22.7], [2.76, 11.68, 23.03], [0.92, 3.91, 24.84], [2.76, 1.9, 25.03], [2.77, 3.61, 25.34], [2.75, 3.68, 27.03], [0.92, 4.01, 7.17], [0.92, 4.18, 8.83], [0.92, 5.92, 9.04], [2.76, 3.89, 9.37], [0.92, 7.8, 11.2], [2.76, 5.78, 11.5], [2.76, 7.51, 11.73], [2.77, 7.67, 13.4], [0.92, 5.72, 13.99], [0.92, 5.55, 15.66], [0.92, 7.72, 15.88], [2.77, 5.85, 16.19], [0.92, 5.85, 18.01], [2.77, 3.98, 18.32], [2.77, 6.15, 18.54], [2.77, 5.99, 20.2], [0.92, 4.04, 20.8], [0.92, 4.19, 22.46], [0.92, 5.92, 22.71], [2.77, 3.91, 23.02], [0.91, 7.8, 24.94], [2.76, 5.78, 25.24], [2.74, 7.51, 25.47], [2.68, 7.66, 27.15], [0.92, 7.92, 7.17], [0.92, 8.09, 8.83], [0.92, 9.82, 9.04], [2.76, 7.79, 9.37], [0.92, 0.0, 11.2], [2.76, 9.68, 11.5], [2.76, 11.41, 11.73], [2.77, 11.57, 13.4], [0.92, 9.62, 13.99], [0.92, 9.45, 15.66], [0.92, 11.62, 15.88], [2.77, 9.75, 16.19], [0.92, 9.75, 18.01], [2.77, 7.89, 18.32], [2.77, 10.05, 18.54], [2.77, 9.89, 20.2], [0.92, 7.94, 20.8], [0.92, 8.09, 22.45], [0.92, 9.82, 22.7], [2.76, 7.8, 23.03], [0.92, 11.7, 24.82], [2.76, 9.7, 25.3], [2.77, 11.45, 25.32], [2.77, 0.12, 26.97], [4.61, 0.11, 7.17], [4.61, 0.28, 8.83], [4.6, 2.02, 9.04], [6.45, 11.69, 9.37], [4.6, 3.9, 11.2], [6.45, 1.88, 11.5], [6.45, 3.61, 11.73], [6.45, 3.77, 13.4], [4.61, 1.82, 13.99], [4.61, 1.65, 15.66], [4.61, 3.82, 15.88], [6.45, 1.95, 16.19], [4.61, 1.95, 18.01], [6.45, 0.08, 18.32], [6.45, 2.25, 18.54], [6.45, 2.08, 20.2], [4.61, 0.13, 20.8], [4.61, 0.28, 22.46], [4.61, 2.02, 22.7], [6.45, 11.68, 23.01], [4.61, 3.91, 24.85], [6.45, 1.86, 25.03], [6.46, 3.57, 25.32], [6.49, 3.61, 27.01], [4.61, 4.01, 7.17], [4.61, 4.18, 8.83], [4.6, 5.92, 9.04], [6.45, 3.89, 9.37], [4.6, 7.8, 11.2], [6.45, 5.78, 11.5], [6.45, 7.51, 11.73], [6.45, 7.67, 13.4], [4.61, 5.72, 13.99], [4.61, 5.55, 15.66], [4.61, 7.72, 15.88], [6.45, 5.85, 16.19], [4.61, 5.85, 18.01], [6.45, 3.98, 18.32], [6.45, 6.15, 18.54], [6.45, 5.99, 20.2], [4.61, 4.04, 20.8], [4.61, 4.19, 22.46], [4.61, 5.92, 22.71], [6.45, 3.91, 23.02], [4.6, 7.8, 24.97], [6.44, 5.78, 25.27], [6.44, 7.51, 25.47], [6.47, 7.69, 27.15], [4.61, 7.92, 7.17], [4.61, 8.09, 8.83], [4.6, 9.82, 9.04], [6.45, 7.79, 9.37], [4.6, 0.0, 11.2], [6.45, 9.68, 11.5], [6.45, 11.41, 11.73], [6.45, 11.57, 13.4], [4.61, 9.62, 13.99], [4.61, 9.45, 15.66], [4.61, 11.62, 15.88], [6.45, 9.75, 16.19], [4.61, 9.75, 18.01], [6.45, 7.89, 18.32], [6.45, 10.05, 18.54], [6.45, 9.89, 20.2], [4.61, 7.94, 20.8], [4.6, 8.08, 22.46], [4.6, 9.81, 22.7], [6.45, 7.8, 23.03], [4.61, 11.7, 24.82], [6.45, 9.68, 25.24], [6.46, 11.42, 25.34], [6.46, 0.0, 27.01], [1.15, 5.9, 40.83], [4.82, 5.91, 40.28], [0.79, 7.73, 38.87], [7.04, 5.24, 38.67], [3.01, 7.06, 37.28], [6.69, 7.07, 36.71], [2.59, 8.91, 33.82], [0.79, 5.97, 33.23], [2.99, 7.09, 31.86], [5.94, 6.66, 31.68], [0.76, 7.76, 30.24], [6.31, 4.9, 29.67], [2.99, 2.98, 40.83], [6.66, 2.98, 40.28], [2.63, 4.81, 38.87], [1.51, 2.31, 38.67], [4.86, 4.14, 37.28], [1.16, 4.14, 36.71], [4.44, 5.95, 33.82], [2.63, 3.06, 33.18], [4.82, 4.17, 31.81], [0.4, 3.72, 31.6], [2.6, 4.85, 30.21], [0.77, 1.92, 29.59], [4.83, 0.05, 40.83], [1.13, 0.05, 40.28], [4.48, 1.88, 38.87], [3.36, 11.09, 38.67], [6.7, 1.21, 37.28], [3.01, 1.21, 36.71], [6.29, 3.05, 33.76], [4.46, 0.16, 33.19], [6.67, 1.25, 31.78], [2.23, 0.81, 31.59], [4.44, 1.93, 30.15], [2.61, 10.64, 29.68], [6.68, 8.83, 40.83], [2.98, 8.83, 40.28], [6.32, 10.66, 38.87], [5.2, 8.16, 38.67], [1.17, 9.99, 37.28], [4.85, 9.99, 36.71], [0.76, 0.16, 33.77], [6.32, 8.93, 33.25], [1.14, 10.01, 31.85], [4.09, 9.58, 31.67], [6.28, 10.67, 30.23], [4.48, 7.77, 29.71]], "relaxed_positions_A": [[0.92, 0.11, 7.17], [0.92, 0.28, 8.83], [0.92, 2.02, 9.04], [2.76, 11.69, 9.37], [0.92, 3.9, 11.2], [2.76, 1.88, 11.5], [2.76, 3.61, 11.73], [2.77, 3.77, 13.4], [0.92, 1.82, 13.99], [0.92, 1.65, 15.66], [0.92, 3.82, 15.88], [2.77, 1.95, 16.19], [0.92, 1.95, 18.01], [2.77, 0.08, 18.32], [2.77, 2.25, 18.54], [2.77, 2.08, 20.2], [0.92, 0.13, 20.8], [0.92, 0.3, 22.46], [0.92, 2.03, 22.68], [2.77, 11.71, 23.0], [0.92, 3.89, 24.8], [2.77, 1.9, 25.07], [2.77, 3.63, 25.35], [2.76, 3.72, 27.02], [0.92, 4.01, 7.17], [0.92, 4.18, 8.83], [0.92, 5.92, 9.04], [2.76, 3.89, 9.37], [0.92, 7.8, 11.2], [2.76, 5.78, 11.5], [2.76, 7.51, 11.73], [2.77, 7.67, 13.4], [0.92, 5.72, 13.99], [0.92, 5.55, 15.66], [0.92, 7.72, 15.88], [2.77, 5.85, 16.19], [0.92, 5.85, 18.01], [2.77, 3.98, 18.32], [2.77, 6.15, 18.54], [2.77, 5.99, 20.2], [0.92, 4.04, 20.8], [0.93, 4.21, 22.46], [0.92, 5.94, 22.69], [2.77, 3.92, 22.98], [0.92, 7.79, 24.82], [2.76, 5.78, 25.17], [2.75, 7.53, 25.37], [2.71, 7.68, 27.04], [0.92, 7.92, 7.17], [0.92, 8.09, 8.83], [0.92, 9.82, 9.04], [2.76, 7.79, 9.37], [0.92, 0.0, 11.2], [2.76, 9.68, 11.5], [2.76, 11.41, 11.73], [2.77, 11.57, 13.4], [0.92, 9.62, 13.99], [0.92, 9.45, 15.66], [0.92, 11.62, 15.88], [2.77, 9.75, 16.19], [0.92, 9.75, 18.01], [2.77, 7.89, 18.32], [2.77, 10.05, 18.54], [2.77, 9.89, 20.2], [0.92, 7.94, 20.8], [0.92, 8.1, 22.46], [0.92, 9.83, 22.69], [2.76, 7.82, 23.01], [0.92, 11.69, 24.79], [2.76, 9.7, 25.21], [2.77, 11.46, 25.32], [2.77, 0.04, 26.97], [4.61, 0.11, 7.17], [4.61, 0.28, 8.83], [4.6, 2.02, 9.04], [6.45, 11.69, 9.37], [4.6, 3.9, 11.2], [6.45, 1.88, 11.5], [6.45, 3.61, 11.73], [6.45, 3.77, 13.4], [4.61, 1.82, 13.99], [4.61, 1.65, 15.66], [4.61, 3.82, 15.88], [6.45, 1.95, 16.19], [4.61, 1.95, 18.01], [6.45, 0.08, 18.32], [6.45, 2.25, 18.54], [6.45, 2.08, 20.2], [4.61, 0.13, 20.8], [4.61, 0.3, 22.46], [4.61, 2.03, 22.68], [6.45, 11.7, 22.98], [4.62, 3.89, 24.82], [6.45, 1.87, 25.06], [6.46, 3.61, 25.32], [6.49, 3.67, 27.0], [4.61, 4.01, 7.17], [4.61, 4.18, 8.83], [4.6, 5.92, 9.04], [6.45, 3.89, 9.37], [4.6, 7.8, 11.2], [6.45, 5.78, 11.5], [6.45, 7.51, 11.73], [6.45, 7.67, 13.4], [4.61, 5.72, 13.99], [4.61, 5.55, 15.66], [4.61, 7.72, 15.88], [6.45, 5.85, 16.19], [4.61, 5.85, 18.01], [6.45, 3.98, 18.32], [6.45, 6.15, 18.54], [6.45, 5.99, 20.2], [4.61, 4.04, 20.8], [4.61, 4.21, 22.46], [4.61, 5.94, 22.69], [6.45, 3.92, 22.99], [4.61, 7.79, 24.85], [6.45, 5.78, 25.19], [6.45, 7.53, 25.38], [6.47, 7.68, 27.05], [4.61, 7.92, 7.17], [4.61, 8.09, 8.83], [4.6, 9.82, 9.04], [6.45, 7.79, 9.37], [4.6, 0.0, 11.2], [6.45, 9.68, 11.5], [6.45, 11.41, 11.73], [6.45, 11.57, 13.4], [4.61, 9.62, 13.99], [4.61, 9.45, 15.66], [4.61, 11.62, 15.88], [6.45, 9.75, 16.19], [4.61, 9.75, 18.01], [6.45, 7.89, 18.32], [6.45, 10.05, 18.54], [6.45, 9.89, 20.2], [4.61, 7.94, 20.8], [4.61, 8.1, 22.46], [4.61, 9.83, 22.69], [6.45, 7.81, 23.0], [4.61, 11.68, 24.79], [6.45, 9.68, 25.19], [6.45, 11.44, 25.34], [6.46, -0.04, 27.0], [1.3, 6.02, 41.08], [4.97, 6.02, 40.53], [0.94, 7.85, 39.12], [7.19, 5.35, 38.92], [3.16, 7.18, 37.52], [6.84, 7.18, 36.96], [2.6, 8.9, 33.95], [0.81, 5.96, 33.33], [2.99, 7.09, 31.98], [5.92, 6.68, 31.78], [0.73, 7.81, 30.38], [6.3, 4.92, 29.78], [3.14, 3.09, 41.08], [6.81, 3.09, 40.53], [2.78, 4.92, 39.12], [1.66, 2.43, 38.92], [5.01, 4.25, 37.52], [1.31, 4.25, 36.96], [4.43, 5.96, 33.93], [2.64, 3.05, 33.29], [4.82, 4.18, 31.93], [0.37, 3.76, 31.72], [2.56, 4.91, 30.34], [0.77, 1.95, 29.74], [4.98, 0.17, 41.08], [1.28, 0.17, 40.53], [4.63, 2.0, 39.12], [3.51, 11.2, 38.92], [6.85, 1.33, 37.52], [3.16, 1.33, 36.96], [6.28, 3.05, 33.88], [4.49, 0.15, 33.31], [6.67, 1.25, 31.92], [2.22, 0.84, 31.72], [4.4, 1.96, 30.32], [2.62, 10.68, 29.81], [6.83, 8.94, 41.08], [3.13, 8.95, 40.53], [6.47, 10.77, 39.12], [5.35, 8.28, 38.92], [1.32, 10.1, 37.52], [5.0, 10.11, 36.96], [0.75, 0.15, 33.9], [6.34, 8.9, 33.36], [1.16, 10.01, 31.98], [4.08, 9.59, 31.79], [6.26, 10.71, 30.37], [4.48, 7.8, 29.82]], "largest_force_eV_per_A": 0.034}, "notes_on_the_results": {"warnings": ["The Fermi level has reached r²SCAN's own conduction band, whose carriers hold it back, so the barriers are less sure. The edges are read just behind the relaxed atoms.", "MoTe₂ has few states at its Fermi level, which its faces, strain or doping can therefore move, and it's calculated without spin–orbit coupling."]}, "run_times": ["structure search with the learned potential PET-MAD and D3 (192 atoms): 653 s on 16 vCPUs (AMD EPYC).", "r²SCAN+rVV10 potentials and edges of a bulk crystal in our DFT code (16 atoms): 6 s on 16 vCPUs (AMD EPYC).", "HSE06 band edges of a bulk crystal in our DFT code (16 atoms): 13 s on 16 vCPUs (Intel Xeon).", "r²SCAN+rVV10 relaxation of a slab in our DFT code, 5 runs (48 to 192 atoms): 96 to 1,955 s each on 16 vCPUs (Intel Xeon).", "r²SCAN+rVV10 single point of a slab in our DFT code, 3 runs (144 to 192 atoms): 151 to 807 s each on 60 vCPUs (AMD EPYC, Intel Xeon).", "r²SCAN+rVV10 single point of a slab in our DFT code, 2 runs (48 atoms): 73 to 114 s each on 16 vCPUs (AMD EPYC, Intel Xeon)."]}